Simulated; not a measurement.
{"formula": "Ag2Nb4O7(SeO3)4", "space_group": "P-1", "property": "band gap", "method": {"name": "HSE06, without phonons or spin–orbit coupling, but for the values that name the coupling", "program": "dft", "known_error": "In our tests on 25 oxides of early transition metals to which it gave 2 to 4 eV, HSE06 missed the measured gap, mostly an edge of absorption, by 0.4 eV on average, and was usually too wide."}, "notes": ["Coordinates of k are in the reciprocal axes of the conventional cell."], "values": {"band_gap_eV": 3.08, "gap_type": "indirect", "valence_top_at": "zone-boundary point k = (0.5, 0, −0.5)", "conduction_bottom_at": "zone-boundary point k = (0, 0.5, 0.5)", "least_direct_gap_eV": 3.22, "least_direct_gap_at": "zone-boundary point k = (0, 0.5, 0.5)", "band_gap_with_spin_orbit_eV": 3.03}, "structure": {"cell": {"a": 3.951, "b": 10.208, "c": 10.978, "alpha": 73.55, "beta": 89.85, "gamma": 81.72}, "sites": [["Ag", "2i", 0.3037, 0.5556, 0.365], ["Nb", "2i", 0.0703, 0.9461, 0.1812], ["Nb", "2i", 0.1685, 0.686, 0.7978], ["Se", "2i", 0.1552, 0.3238, 0.9154], ["Se", "2i", 0.2059, 0.2121, 0.5115], ["O", "1a", 0, 0, 0], ["O", "2i", 0.0431, 0.8713, 0.8035], ["O", "2i", 0.0668, 0.8566, 0.3749], ["O", "2i", 0.1046, 0.7351, 0.1748], ["O", "2i", 0.1104, 0.7306, 0.611], ["O", "2i", 0.1487, 0.6212, 0.9903], ["O", "2i", 0.1942, 0.4753, 0.8047], ["O", "2i", 0.2386, 0.3626, 0.5392], ["O", "2i", 0.3729, 0.3238, 0.2034], ["O", "2i", 0.4672, 0.0738, 0.8079]], "relaxed_in": "r²SCAN", "starting_structure": "a guess, made by putting other elements into another crystal's structure, and relaxing or resizing it with learned potentials"}, "ground_state": {"method": "r²SCAN", "program": "dft", "energy_above_hull_meV_per_atom": 0, "band_gap_eV": 1.94, "magnetic_order": "none"}, "notes_on_the_results": {"notes": ["The gap with spin–orbit coupling is HSE06's, less the 0.05 eV that the coupling takes from the gap in r²SCAN on this structure."]}, "run_times": {"this_property": ["HSE06 single point with band energies (29 atoms, 24 k-points, bands at 6 k-points): 89 s on 16 vCPUs (AMD EPYC).", "r²SCAN+SOC single point with band energies (29 atoms, 24 k-points, with a search for the band edges over many further k-points): 34 s on 16 vCPUs (AMD EPYC).", "Together these used 33 vCPU-minutes.", "Of these, the runs added for a study of the band edges with spin–orbit coupling (methods run: r²SCAN+SOC) used 9.1 vCPU-minutes.", "A calculation may also rest on runs that weren't added for it."]}}